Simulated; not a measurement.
{"series": "Single impacts of Ar on bare MgO(100), along the normal, aimed at a point 0.1 Å from the middle of the widest gap between the top atoms", "what_changes": "the impact's energy", "about": "These values are gathered from the members' own records, and the series may have further members that aren't given here. A pair of members is compared in the methods that have both. The methods disagree on it if two put it in opposite orders, each by more than any stated margin, and it's otherwise too close to tell if one is within that margin. Signs are counted likewise. A percentage is null where the mean size is within the margin. Agreement between methods doesn't show that they're right.", "quantities": [{"quantity": "the share of its energy that the projectile takes away, in %", "methods_and_checks": ["Each value is from one trajectory of a neutral atom into a slab at rest, by Born–Oppenheimer dynamics in VASP in the functional that is named. It hasn't been checked against measurements. The periodic cells are small, which can change what leaves and the damage. Such cells were tested against much larger ones with Ar, on a learned potential. Where either cell lost an atom off its top, both lost as many in about 70%. The counts of broken bonds differed by 28% of their mean. Bonds are judged by distance."], "members": [{"member": "15 eV", "note": "In r²SCAN: The Ar is reflected, and keeps 5.04 eV (33.6% of its energy). Nothing else leaves within 230 fs. No bond is left broken or new. Its own record lists a doubt.", "r²SCAN": 33.6}, {"member": "25 eV", "note": "In r²SCAN: The Ar is reflected, and keeps 10.43 eV (41.7% of its energy). Nothing else leaves within 236 fs. No bond is left broken or new. Its own record lists a doubt.", "r²SCAN": 41.7}, {"member": "35 eV", "note": "In r²SCAN: The Ar is reflected, and keeps 7.28 eV (20.8% of its energy). Nothing else leaves within 361 fs. No bond is left broken or new. Its own record lists a doubt.", "r²SCAN": 20.8}, {"member": "50 eV", "note": "In r²SCAN: The Ar hasn't left by the end, when it's 0.2 Å above the host's top, with 0.4 eV of kinetic energy. Once relaxed it lies 0.4 Å above the host's top, 2.39 Å from the nearest Mg. Nothing leaves within 525 fs. Once relaxed, atoms of the slab that have moved by over 1 Å: 2 Mg and 1 O (the deepest began level with the host's top). The furthest move is 2.96 Å. Bonds between its remaining atoms that are broken: 6 Mg–O. New ones: none. Its own record lists a doubt.", "PBEsol": 0.0, "RPBE": 0.3}]}, {"quantity": "the projectile's greatest depth beneath the host's highest atom, in Å", "methods_and_checks": ["Each value is from one trajectory of a neutral atom into a slab at rest, by Born–Oppenheimer dynamics in VASP in the functional that is named. It hasn't been checked against measurements."], "members": [{"member": "15 eV", "note": "Its own record lists a doubt.", "r²SCAN": -0.73}, {"member": "25 eV", "note": "Its own record lists a doubt.", "r²SCAN": 0.04}, {"member": "35 eV", "note": "Its own record lists a doubt.", "r²SCAN": 0.73}, {"member": "50 eV", "note": "Its own record lists a doubt.", "r²SCAN": 2.29, "PBEsol": 3.1, "RPBE": 1.92}]}, {"quantity": "the greatest kinetic energy of any of the slab's atoms, in eV", "methods_and_checks": ["Each value is from one trajectory of a neutral atom into a slab at rest, by Born–Oppenheimer dynamics in VASP in the functional that is named. It hasn't been checked against measurements."], "members": [{"member": "15 eV", "note": "Its own record lists a doubt.", "r²SCAN": 1.72}, {"member": "25 eV", "note": "Its own record lists a doubt.", "r²SCAN": 3.24}, {"member": "35 eV", "note": "Its own record lists a doubt.", "r²SCAN": 4.6}, {"member": "50 eV", "note": "Its own record lists a doubt.", "r²SCAN": 6.07, "PBEsol": 6.01, "RPBE": 6.1}]}, {"quantity": "the potential energy at the step with the greatest force on the projectile, in eV", "methods_and_checks": ["Single points in VASP on structures from one r²SCAN trajectory for each member, counted from the slab at rest and the projectile far away. All the methods share those structures, and what an impact leaves is partly chance, so their agreement doesn't make a jump between members a trend. No such energy has been checked against a measurement."], "members": [{"member": "15 eV", "note": "Its own record lists a doubt.", "r²SCAN": 8.15, "r²SCAN+rVV10": 7.97, "PBEsol": 7.69, "RPBE": 8.89}, {"member": "25 eV", "note": "Its own record lists a doubt.", "r²SCAN": 11.63, "r²SCAN+rVV10": 11.45, "PBEsol": 10.99, "RPBE": 12.37}, {"member": "35 eV", "note": "Its own record lists a doubt.", "r²SCAN": 14.91, "r²SCAN+rVV10": 14.73, "PBEsol": 14.11, "RPBE": 15.64}, {"member": "50 eV", "note": "Its own record lists a doubt.", "r²SCAN": 18.96, "r²SCAN+rVV10": 18.77, "PBEsol": 17.95, "RPBE": 19.64}], "agreement": {"margin": 0.2, "all methods": {"on_each_member's_sign": {"agree": 4, "disagree": 0}, "on_each_pair's_order": {"agree": 6, "disagree": 0}}, "r²SCAN+rVV10 against r²SCAN": {"on_each_member's_sign": {"agree": 4, "disagree": 0}, "on_each_pair's_order": {"agree": 6, "disagree": 0}, "mean_difference": -0.183, "mean_absolute_difference_as_percent_of_the_mean_size": 1.4, "mean_absolute_difference_in_changes_between_members_as_percent_of_their_mean_size": 0.1}, "PBEsol against r²SCAN": {"on_each_member's_sign": {"agree": 4, "disagree": 0}, "on_each_pair's_order": {"agree": 6, "disagree": 0}, "mean_difference": -0.728, "mean_absolute_difference_as_percent_of_the_mean_size": 5.4, "mean_absolute_difference_in_changes_between_members_as_percent_of_their_mean_size": 5.1}, "RPBE against r²SCAN": {"on_each_member's_sign": {"agree": 4, "disagree": 0}, "on_each_pair's_order": {"agree": 6, "disagree": 0}, "mean_difference": 0.722, "mean_absolute_difference_as_percent_of_the_mean_size": 5.4, "mean_absolute_difference_in_changes_between_members_as_percent_of_their_mean_size": 0.5}}}]}